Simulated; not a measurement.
{"series": "On InF₃(01-12), one In atom takes 1 of a neutral base", "what_changes": "the ligand", "about": "These values are gathered from the members' own records, and the series may have further members that aren't given here. A pair of members is compared in the methods that have both. The methods disagree on it if two put it in opposite orders, each by more than any stated margin, and it's otherwise too close to tell if one is within that margin. Signs are counted likewise. A percentage is null where the mean size is within the margin. Agreement between methods doesn't show that they're right.", "quantities": [{"quantity": "the energy to take up the last ligand, in eV", "methods_and_checks": ["A model of a step in thermal atomic layer etching. Materials and reagents are varied systematically, so this pair needn't be a known or workable etch. Each value is the energy of its equation's right side less the left, so a large positive one is a very unfavourable step. What isn't in square brackets is a gas. Each gas is the one written molecule, though some would condense or form dimers, as those of Al and Ga do strongly. Plane-wave PAW DFT, with no zero-point terms. Learned potentials proposed the structures, r²SCAN+rVV10 converged them, and any other method is a single point on those. RPBE has no dispersion term, so can put a state that dispersion binds, as it does a large adsorbed molecule, far too high. This sort of step hasn't been checked against measurements on surfaces. With two or more ligands on the atom, one search alone can miss a far lower form. "], "members": [{"member": "CH₃CN", "note": "[surface] + CH₃CN → [In with 1 CH₃CN]. With 1 CH₃CN, 1 of the surface's own F has gone to a new site, and that state's energy includes this, on which the methods can differ much.", "r²SCAN+rVV10": -0.88, "HSE06-D3(BJ)": -0.83, "rev-vdW-DF2": -0.8, "RPBE": -0.31, "ωB97M-V": -0.82}, {"member": "CO", "note": "[surface] + CO → [In with 1 CO].", "r²SCAN+rVV10": -0.32, "HSE06-D3(BJ)": -0.25, "rev-vdW-DF2": -0.24, "RPBE": 0.07, "ωB97M-V": -0.25}, {"member": "DME", "note": "[surface] + DME → [In with 1 DME]. DME is 1,2-dimethoxyethane.", "r²SCAN+rVV10": -1.42, "HSE06-D3(BJ)": -1.11, "rev-vdW-DF2": -1.08, "RPBE": 0.25, "ωB97M-V": -1.39}, {"member": "NMe₃", "note": "[surface] + NMe₃ → [In with 1 NMe₃]. With 1 NMe₃, 1 of the surface's own F has gone to a new site, and that state's energy includes this, on which the methods can differ much. NMe₃ is trimethylamine.", "r²SCAN+rVV10": -1.23, "HSE06-D3(BJ)": -1.16, "rev-vdW-DF2": -1.14, "RPBE": -0.25, "ωB97M-V": -1.2}, {"member": "N₂H₄", "note": "[surface] + N₂H₄ → [In with 1 N₂H₄].", "r²SCAN+rVV10": -1.91, "HSE06-D3(BJ)": -1.62, "rev-vdW-DF2": -1.7, "ωB97M-V": -1.8}, {"member": "PEt₃", "note": "[surface] + PEt₃ → [In with 1 PEt₃]. PEt₃ is triethylphosphine.", "r²SCAN+rVV10": -1.69, "HSE06-D3(BJ)": -1.72, "rev-vdW-DF2": -1.56, "RPBE": -0.35, "ωB97M-V": -1.59}, {"member": "PMe₃", "note": "[surface] + PMe₃ → [In with 1 PMe₃]. PMe₃ is trimethylphosphine.", "r²SCAN+rVV10": -1.63, "HSE06-D3(BJ)": -1.67, "rev-vdW-DF2": -1.55, "RPBE": -0.71, "ωB97M-V": -1.52}, {"member": "THF", "note": "[surface] + THF → [In with 1 THF]. With 1 THF, 1 of the surface's own F has gone to a new site, and that state's energy includes this, on which the methods can differ much. THF is tetrahydrofuran.", "r²SCAN+rVV10": -1.06, "HSE06-D3(BJ)": -0.99, "rev-vdW-DF2": -0.95, "RPBE": -0.19, "ωB97M-V": -1.04}, {"member": "TMEDA", "note": "[surface] + TMEDA → [In with 1 TMEDA]. With 1 TMEDA, 2 of the surface's own F have gone to new sites, and that state's energy includes this, on which the methods can differ much. TMEDA is tetramethylethylenediamine.", "r²SCAN+rVV10": -2.26, "HSE06-D3(BJ)": -2.12, "rev-vdW-DF2": -2.07, "RPBE": -0.38, "ωB97M-V": -2.24}, {"member": "en", "note": "[surface] + en → [In with 1 en]. With 1 en, 1 of the surface's own F has gone to a new site, and that state's energy includes this, on which the methods can differ much. en is ethylenediamine.", "r²SCAN+rVV10": -2.52, "HSE06-D3(BJ)": -2.46, "rev-vdW-DF2": -2.43, "RPBE": -1.28, "ωB97M-V": -2.4}, {"member": "py", "note": "[surface] + pyridine → [In with 1 py]. py is pyridine.", "r²SCAN+rVV10": -1.24, "HSE06-D3(BJ)": -1.13, "rev-vdW-DF2": -1.12, "RPBE": -0.33, "ωB97M-V": -1.2}]}, {"quantity": "the energy for the atom to leave with its ligands, in eV", "methods_and_checks": ["A model of a step in thermal atomic layer etching. Materials and reagents are varied systematically, so this pair needn't be a known or workable etch. Each value is the energy of its equation's right side less the left, so a large positive one is a very unfavourable step. What isn't in square brackets is a gas. Each gas is the one written molecule, though some would condense or form dimers, as those of Al and Ga do strongly. Plane-wave PAW DFT, with no zero-point terms. Learned potentials proposed the structures, r²SCAN+rVV10 converged them, and any other method is a single point on those. RPBE has no dispersion term, so can put a state that dispersion binds, as it does a large adsorbed molecule, far too high. This sort of step hasn't been checked against measurements on surfaces. With two or more ligands on the atom, one search alone can miss a far lower form. "], "members": [{"member": "CH₃CN", "note": "[In with 1 CH₃CN] → [vacancy] + InF₃(CH₃CN). With 1 CH₃CN, 1 of the surface's own F has gone to a new site, and that state's energy includes this, on which the methods can differ much.", "r²SCAN+rVV10": 4.54, "HSE06-D3(BJ)": 4.11, "rev-vdW-DF2": 3.61, "RPBE": 1.97, "ωB97M-V": 4.34}, {"member": "CO", "note": "[In with 1 CO] → [vacancy] + InF₃(CO).", "r²SCAN+rVV10": 4.62, "HSE06-D3(BJ)": 4.15, "rev-vdW-DF2": 3.63, "RPBE": 2.11, "ωB97M-V": 4.44}, {"member": "DME", "note": "[In with 1 DME] → [vacancy] + InF₃(DME).", "r²SCAN+rVV10": 4.48, "HSE06-D3(BJ)": 3.96, "rev-vdW-DF2": 3.45, "RPBE": 1.36, "ωB97M-V": 4.32}, {"member": "NMe₃", "note": "[In with 1 NMe₃] → [vacancy] + InF₃(NMe₃). With 1 NMe₃, 1 of the surface's own F has gone to a new site, and that state's energy includes this, on which the methods can differ much.", "r²SCAN+rVV10": 4.28, "HSE06-D3(BJ)": 3.89, "rev-vdW-DF2": 3.38, "RPBE": 1.54, "ωB97M-V": 4.11}, {"member": "N₂H₄", "note": "[In with 1 N₂H₄] → [vacancy] + InF₃(N₂H₄).", "r²SCAN+rVV10": 5.14, "HSE06-D3(BJ)": 4.49, "rev-vdW-DF2": 4.1, "RPBE": 2.06, "ωB97M-V": 4.9}, {"member": "PEt₃", "note": "[In with 1 PEt₃] → [vacancy] + InF₃(PEt₃).", "r²SCAN+rVV10": 4.6, "HSE06-D3(BJ)": 4.2, "rev-vdW-DF2": 3.67, "RPBE": 1.45, "ωB97M-V": 4.43}, {"member": "PMe₃", "note": "[In with 1 PMe₃] → [vacancy] + InF₃(PMe₃).", "r²SCAN+rVV10": 4.74, "HSE06-D3(BJ)": 4.35, "rev-vdW-DF2": 3.83, "RPBE": 1.89, "ωB97M-V": 4.56}, {"member": "THF", "note": "[In with 1 THF] → [vacancy] + InF₃(THF). With 1 THF, 1 of the surface's own F has gone to a new site, and that state's energy includes this, on which the methods can differ much.", "r²SCAN+rVV10": 4.51, "HSE06-D3(BJ)": 4.1, "rev-vdW-DF2": 3.58, "RPBE": 1.82, "ωB97M-V": 4.34}, {"member": "TMEDA", "note": "[In with 1 TMEDA] → [vacancy] + InF₃(TMEDA). With 1 TMEDA, 2 of the surface's own F have gone to new sites, and that state's energy includes this, on which the methods can differ much.", "r²SCAN+rVV10": 4.57, "HSE06-D3(BJ)": 4.21, "rev-vdW-DF2": 3.69, "RPBE": 1.38, "ωB97M-V": 4.45}, {"member": "en", "note": "[In with 1 en] → [vacancy] + InF₃(en). With 1 en, 1 of the surface's own F has gone to a new site, and that state's energy includes this, on which the methods can differ much.", "r²SCAN+rVV10": 5.08, "HSE06-D3(BJ)": 4.73, "rev-vdW-DF2": 4.25, "RPBE": 2.22, "ωB97M-V": 4.86}, {"member": "py", "note": "[In with 1 py] → [vacancy] + InF₃(py).", "r²SCAN+rVV10": 4.42, "HSE06-D3(BJ)": 3.93, "rev-vdW-DF2": 3.44, "RPBE": 1.62, "ωB97M-V": 4.23}], "agreement": {"margin": 0.03, "all methods but RPBE": {"on_each_member's_sign": {"agree": 11, "disagree": 0}, "on_each_pair's_order": {"agree": 45, "disagree": 2, "too_close_to_tell": 8}}, "all methods": {"on_each_member's_sign": {"agree": 11, "disagree": 0}, "on_each_pair's_order": {"agree": 33, "disagree": 16, "too_close_to_tell": 6}}, "HSE06-D3(BJ) against r²SCAN+rVV10": {"on_each_member's_sign": {"agree": 11, "disagree": 0}, "on_each_pair's_order": {"agree": 47, "disagree": 2, "too_close_to_tell": 6}, "mean_difference": -0.442, "mean_absolute_difference_as_percent_of_the_mean_size": 9.5, "mean_absolute_difference_in_changes_between_members_as_percent_of_their_mean_size": 32.9}, "rev-vdW-DF2 against r²SCAN+rVV10": {"on_each_member's_sign": {"agree": 11, "disagree": 0}, "on_each_pair's_order": {"agree": 46, "disagree": 2, "too_close_to_tell": 7}, "mean_difference": -0.941, "mean_absolute_difference_as_percent_of_the_mean_size": 20.3, "mean_absolute_difference_in_changes_between_members_as_percent_of_their_mean_size": 25.7}, "ωB97M-V against r²SCAN+rVV10": {"on_each_member's_sign": {"agree": 11, "disagree": 0}, "on_each_pair's_order": {"agree": 48, "disagree": 0, "too_close_to_tell": 7}, "mean_difference": -0.182, "mean_absolute_difference_as_percent_of_the_mean_size": 3.9, "mean_absolute_difference_in_changes_between_members_as_percent_of_their_mean_size": 12.2}, "RPBE against r²SCAN+rVV10": {"on_each_member's_sign": {"agree": 11, "disagree": 0}, "on_each_pair's_order": {"agree": 36, "disagree": 13, "too_close_to_tell": 6}, "mean_difference": -2.87, "mean_absolute_difference_as_percent_of_the_mean_size": 61.9, "mean_absolute_difference_in_changes_between_members_as_percent_of_their_mean_size": 96.9}}}, {"quantity": "the energy of the whole removal from this site, in eV", "methods_and_checks": ["A model of a step in thermal atomic layer etching. Materials and reagents are varied systematically, so this pair needn't be a known or workable etch. Each value is the energy of its equation's right side less the left, so a large positive one is a very unfavourable step. What isn't in square brackets is a gas. Each gas is the one written molecule, though some would condense or form dimers, as those of Al and Ga do strongly. Plane-wave PAW DFT, with no zero-point terms. Learned potentials proposed the structures, r²SCAN+rVV10 converged them, and any other method is a single point on those. RPBE has no dispersion term, so can put a state that dispersion binds, as it does a large adsorbed molecule, far too high. This sort of step hasn't been checked against measurements on surfaces. With two or more ligands on the atom, one search alone can miss a far lower form. "], "members": [{"member": "CH₃CN", "note": "[surface] + CH₃CN → [vacancy] + InF₃(CH₃CN).", "r²SCAN+rVV10": 3.67, "HSE06-D3(BJ)": 3.27, "rev-vdW-DF2": 2.81, "RPBE": 1.66, "ωB97M-V": 3.52}, {"member": "CO", "note": "[surface] + CO → [vacancy] + InF₃(CO).", "r²SCAN+rVV10": 4.3, "HSE06-D3(BJ)": 3.91, "rev-vdW-DF2": 3.39, "RPBE": 2.18, "ωB97M-V": 4.19}, {"member": "DME", "note": "[surface] + DME → [vacancy] + InF₃(DME).", "r²SCAN+rVV10": 3.06, "HSE06-D3(BJ)": 2.86, "rev-vdW-DF2": 2.37, "RPBE": 1.61, "ωB97M-V": 2.93}, {"member": "NMe₃", "note": "[surface] + NMe₃ → [vacancy] + InF₃(NMe₃).", "r²SCAN+rVV10": 3.05, "HSE06-D3(BJ)": 2.73, "rev-vdW-DF2": 2.24, "RPBE": 1.29, "ωB97M-V": 2.91}, {"member": "N₂H₄", "note": "[surface] + N₂H₄ → [vacancy] + InF₃(N₂H₄).", "r²SCAN+rVV10": 3.23, "HSE06-D3(BJ)": 2.87, "rev-vdW-DF2": 2.39, "RPBE": 1.33, "ωB97M-V": 3.11}, {"member": "PEt₃", "note": "[surface] + PEt₃ → [vacancy] + InF₃(PEt₃).", "r²SCAN+rVV10": 2.91, "HSE06-D3(BJ)": 2.49, "rev-vdW-DF2": 2.1, "RPBE": 1.1, "ωB97M-V": 2.84}, {"member": "PMe₃", "note": "[surface] + PMe₃ → [vacancy] + InF₃(PMe₃).", "r²SCAN+rVV10": 3.11, "HSE06-D3(BJ)": 2.69, "rev-vdW-DF2": 2.28, "RPBE": 1.18, "ωB97M-V": 3.04}, {"member": "THF", "note": "[surface] + THF → [vacancy] + InF₃(THF).", "r²SCAN+rVV10": 3.45, "HSE06-D3(BJ)": 3.12, "rev-vdW-DF2": 2.63, "RPBE": 1.63, "ωB97M-V": 3.3}, {"member": "TMEDA", "note": "[surface] + TMEDA → [vacancy] + InF₃(TMEDA).", "r²SCAN+rVV10": 2.31, "HSE06-D3(BJ)": 2.1, "rev-vdW-DF2": 1.63, "RPBE": 0.99, "ωB97M-V": 2.2}, {"member": "en", "note": "[surface] + en → [vacancy] + InF₃(en).", "r²SCAN+rVV10": 2.56, "HSE06-D3(BJ)": 2.27, "rev-vdW-DF2": 1.82, "RPBE": 0.94, "ωB97M-V": 2.46}, {"member": "py", "note": "[surface] + pyridine → [vacancy] + InF₃(py).", "r²SCAN+rVV10": 3.17, "HSE06-D3(BJ)": 2.8, "rev-vdW-DF2": 2.32, "RPBE": 1.29, "ωB97M-V": 3.03}], "agreement": {"margin": 0.03, "all methods but RPBE": {"on_each_member's_sign": {"agree": 11, "disagree": 0}, "on_each_pair's_order": {"agree": 49, "disagree": 3, "too_close_to_tell": 3}}, "all methods": {"on_each_member's_sign": {"agree": 11, "disagree": 0}, "on_each_pair's_order": {"agree": 45, "disagree": 5, "too_close_to_tell": 5}}, "HSE06-D3(BJ) against r²SCAN+rVV10": {"on_each_member's_sign": {"agree": 11, "disagree": 0}, "on_each_pair's_order": {"agree": 50, "disagree": 3, "too_close_to_tell": 2}, "mean_difference": -0.337, "mean_absolute_difference_as_percent_of_the_mean_size": 10.7, "mean_absolute_difference_in_changes_between_members_as_percent_of_their_mean_size": 14.9}, "rev-vdW-DF2 against r²SCAN+rVV10": {"on_each_member's_sign": {"agree": 11, "disagree": 0}, "on_each_pair's_order": {"agree": 51, "disagree": 2, "too_close_to_tell": 2}, "mean_difference": -0.804, "mean_absolute_difference_as_percent_of_the_mean_size": 25.4, "mean_absolute_difference_in_changes_between_members_as_percent_of_their_mean_size": 13.6}, "ωB97M-V against r²SCAN+rVV10": {"on_each_member's_sign": {"agree": 11, "disagree": 0}, "on_each_pair's_order": {"agree": 53, "disagree": 0, "too_close_to_tell": 2}, "mean_difference": -0.117, "mean_absolute_difference_as_percent_of_the_mean_size": 3.7, "mean_absolute_difference_in_changes_between_members_as_percent_of_their_mean_size": 5.6}, "RPBE against r²SCAN+rVV10": {"on_each_member's_sign": {"agree": 11, "disagree": 0}, "on_each_pair's_order": {"agree": 46, "disagree": 5, "too_close_to_tell": 4}, "mean_difference": -1.78, "mean_absolute_difference_as_percent_of_the_mean_size": 56.3, "mean_absolute_difference_in_changes_between_members_as_percent_of_their_mean_size": 45.6}}}, {"quantity": "the energy of the whole removal from the bulk crystal, in eV", "methods_and_checks": ["A model of a step in thermal atomic layer etching. Materials and reagents are varied systematically, so this pair needn't be a known or workable etch. Each value is the energy of its equation's right side less the left, so a large positive one is a very unfavourable step. What isn't in square brackets is a gas. Each gas is the one written molecule, though some would condense or form dimers, as those of Al and Ga do strongly. Plane-wave PAW DFT, with no zero-point terms. Learned potentials proposed the structures, r²SCAN+rVV10 converged them, and any other method is a single point on those. RPBE has no dispersion term, so can put a state that dispersion binds, as it does a large adsorbed molecule, far too high. This sort of step hasn't been checked against measurements on surfaces. With two or more ligands on the atom, one search alone can miss a far lower form. "], "members": [{"member": "CH₃CN", "note": "[In's share of the crystal] + CH₃CN → InF₃(CH₃CN).", "r²SCAN+rVV10": 2.48, "HSE06-D3(BJ)": 2.19, "rev-vdW-DF2": 1.9, "RPBE": 1.11, "ωB97M-V": 2.35}, {"member": "CO", "note": "[In's share of the crystal] + CO → InF₃(CO).", "r²SCAN+rVV10": 3.11, "HSE06-D3(BJ)": 2.83, "rev-vdW-DF2": 2.48, "RPBE": 1.64, "ωB97M-V": 3.02}, {"member": "DME", "note": "[In's share of the crystal] + DME → InF₃(DME).", "r²SCAN+rVV10": 1.87, "HSE06-D3(BJ)": 1.77, "rev-vdW-DF2": 1.46, "RPBE": 1.07, "ωB97M-V": 1.76}, {"member": "NMe₃", "note": "[In's share of the crystal] + NMe₃ → InF₃(NMe₃).", "r²SCAN+rVV10": 1.86, "HSE06-D3(BJ)": 1.65, "rev-vdW-DF2": 1.33, "RPBE": 0.75, "ωB97M-V": 1.74}, {"member": "N₂H₄", "note": "[In's share of the crystal] + N₂H₄ → InF₃(N₂H₄).", "r²SCAN+rVV10": 2.04, "HSE06-D3(BJ)": 1.79, "rev-vdW-DF2": 1.48, "RPBE": 0.79, "ωB97M-V": 1.94}, {"member": "PEt₃", "note": "[In's share of the crystal] + PEt₃ → InF₃(PEt₃).", "r²SCAN+rVV10": 1.72, "HSE06-D3(BJ)": 1.41, "rev-vdW-DF2": 1.19, "RPBE": 0.55, "ωB97M-V": 1.68}, {"member": "PMe₃", "note": "[In's share of the crystal] + PMe₃ → InF₃(PMe₃).", "r²SCAN+rVV10": 1.92, "HSE06-D3(BJ)": 1.61, "rev-vdW-DF2": 1.37, "RPBE": 0.64, "ωB97M-V": 1.87}, {"member": "THF", "note": "[In's share of the crystal] + THF → InF₃(THF).", "r²SCAN+rVV10": 2.26, "HSE06-D3(BJ)": 2.04, "rev-vdW-DF2": 1.72, "RPBE": 1.08, "ωB97M-V": 2.13}, {"member": "TMEDA", "note": "[In's share of the crystal] + TMEDA → InF₃(TMEDA).", "r²SCAN+rVV10": 1.12, "HSE06-D3(BJ)": 1.02, "rev-vdW-DF2": 0.72, "RPBE": 0.45, "ωB97M-V": 1.03}, {"member": "en", "note": "[In's share of the crystal] + en → InF₃(en).", "r²SCAN+rVV10": 1.37, "HSE06-D3(BJ)": 1.19, "rev-vdW-DF2": 0.91, "RPBE": 0.39, "ωB97M-V": 1.29}, {"member": "py", "note": "[In's share of the crystal] + pyridine → InF₃(py).", "r²SCAN+rVV10": 1.98, "HSE06-D3(BJ)": 1.72, "rev-vdW-DF2": 1.41, "RPBE": 0.74, "ωB97M-V": 1.86}], "agreement": {"margin": 0.03, "all methods but RPBE": {"on_each_member's_sign": {"agree": 11, "disagree": 0}, "on_each_pair's_order": {"agree": 49, "disagree": 3, "too_close_to_tell": 3}}, "all methods": {"on_each_member's_sign": {"agree": 11, "disagree": 0}, "on_each_pair's_order": {"agree": 45, "disagree": 5, "too_close_to_tell": 5}}, "HSE06-D3(BJ) against r²SCAN+rVV10": {"on_each_member's_sign": {"agree": 11, "disagree": 0}, "on_each_pair's_order": {"agree": 50, "disagree": 3, "too_close_to_tell": 2}, "mean_difference": -0.228, "mean_absolute_difference_as_percent_of_the_mean_size": 11.6, "mean_absolute_difference_in_changes_between_members_as_percent_of_their_mean_size": 14.6}, "rev-vdW-DF2 against r²SCAN+rVV10": {"on_each_member's_sign": {"agree": 11, "disagree": 0}, "on_each_pair's_order": {"agree": 51, "disagree": 2, "too_close_to_tell": 2}, "mean_difference": -0.524, "mean_absolute_difference_as_percent_of_the_mean_size": 26.5, "mean_absolute_difference_in_changes_between_members_as_percent_of_their_mean_size": 13.6}, "ωB97M-V against r²SCAN+rVV10": {"on_each_member's_sign": {"agree": 11, "disagree": 0}, "on_each_pair's_order": {"agree": 53, "disagree": 0, "too_close_to_tell": 2}, "mean_difference": -0.0964, "mean_absolute_difference_as_percent_of_the_mean_size": 4.9, "mean_absolute_difference_in_changes_between_members_as_percent_of_their_mean_size": 5.9}, "RPBE against r²SCAN+rVV10": {"on_each_member's_sign": {"agree": 11, "disagree": 0}, "on_each_pair's_order": {"agree": 46, "disagree": 5, "too_close_to_tell": 4}, "mean_difference": -1.14, "mean_absolute_difference_as_percent_of_the_mean_size": 57.6, "mean_absolute_difference_in_changes_between_members_as_percent_of_their_mean_size": 45.7}}}]}